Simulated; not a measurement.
{"formula": "Tl3As2Br9", "space_group": "Cm", "property": "orbital make-up of the electronic states", "method": {"name": "r²SCAN+rVV10, with Löwdin's projections of the states", "program": "our DFT code", "known_error": "In our tests on 61 crystals, our DFT code and VASP agreed within 0.05 eV on a centre and 1 point on a share nine times in ten, but another choice of orbitals often changes a share by 10 to 60% of itself, and typically moves a centre by 0.1 eV, or by 0.3 for an early metal's d and 0.7 for a metal's p."}, "notes": ["Our DFT code projects the states on free atoms' orbitals, made orthogonal by Löwdin's method, and our own script averages over energy, so counts and shares are approximate.", "A shell's centre is the mean energy of the middle 80% of its filled states, over all its element's atoms, and its marks are the means around their 10% and 90% points. Its count includes its share of the bonds, so a formally empty shell has one too.", "Energies are from the valence-band top, and states are counted down to −17 eV. A shell may have gaps between its marks, so its centre is a mean and needn't be a level. Weight in a distant band can pull a mark far out, and the centre too.", "The shares of the highest filled and the lowest empty state are means over any states that are degenerate with them. Those within 0.3 eV can differ, since a flatter band nearby can outweigh that state.", "The rest of the states lies in shells that aren't named, such as most elements' outer s, or in no orbital, as between the atoms.", "These states are calculated without spin–orbit coupling, which would split Br 4p and Tl 6p.", "The remaining notes are on the crystal's structure and ground state.", "Without spin–orbit coupling, the gap in r²SCAN+rVV10 of a halide of Tl or Pb is typically about 10% too narrow."], "caution": "The crystal's structure or ground state is in some doubt; see the notes after the results.", "structure": {"cell": {"a": 12.826, "b": 7.352, "c": 9.228, "beta": 90.37}, "sites": [["Tl", "2a", 0, 0, 0], ["Tl", "2a", 0.3242, 0, 0.6803], ["Tl", "2a", 0.6759, 0, 0.2916], ["As", "2a", 0.3336, 0, 0.1863], ["As", "2a", 0.6571, 0, 0.7974], ["Br", "2a", 0.164, 0, 0.322], ["Br", "2a", 0.5091, 0, 0.0168], ["Br", "2a", 0.8075, 0, 0.6317], ["Br", "4b", 0.0636, 0.2492, 0.6711], ["Br", "4b", 0.2604, 0.2509, 0.9792], ["Br", "4b", 0.4115, 0.2484, 0.3318]], "relaxed_in": "r²SCAN+rVV10", "starting_structure": "a guess, made by putting other elements into another crystal's structure, and relaxing or resizing it with learned potentials"}, "values": {"filled_shells": {"Tl 6s": {"electrons_per_atom": 2.0, "centre_eV": -4.02, "lower_mark_eV": -4.9, "upper_mark_eV": -1.5}, "Tl 6p": {"electrons_per_atom": 0.7, "centre_eV": null, "lower_mark_eV": null, "upper_mark_eV": -1.4}, "As 4s": {"electrons_per_atom": 1.9, "centre_eV": -9.72, "lower_mark_eV": -15.5, "upper_mark_eV": -0.8}, "As 4p": {"electrons_per_atom": 2.4, "centre_eV": null, "lower_mark_eV": null, "upper_mark_eV": -2.7}, "Br 4p": {"electrons_per_atom": 5.3, "centre_eV": -2.07, "lower_mark_eV": -4.5, "upper_mark_eV": -0.8}}, "shares_within_0.3_eV_of_the_valence_band_top_percent": {"Br 4p": 76, "As 4s": 19, "As 4p": 3, "Tl 6s": 1, "Tl 6p": 1, "the rest": 1}, "shares_within_0.3_eV_of_the_conduction_band_bottom_percent": {"As 4p": 59, "Br 4p": 28, "As 4s": 2, "Tl 6p": 1, "the rest": 10}, "shares_of_the_highest_filled_state_percent": {"Br 4p": 76, "As 4s": 22, "As 4p": 1, "the rest": 1}, "shares_of_the_lowest_empty_state_percent": {"As 4p": 59, "Br 4p": 28, "As 4s": 3, "Tl 6p": 1, "the rest": 10}}, "ground_state": {"method": "r²SCAN+rVV10", "program": "our DFT code", "energy_above_hull_meV_per_atom": 0, "magnetic_order": "none"}, "notes_on_the_results": {"notes": ["Part of Tl 6p lies far down, among the s bands, which pull its lower mark down to −15.0 eV, and can pull its centre too, which comes out at −4.55 eV, so neither is given as a value.", "Part of As 4p lies far down, among the s bands, which pull its lower mark down to −13.1 eV, and can pull its centre too, which comes out at −4.98 eV, so neither is given as a value.", "The remaining notes are on the crystal's structure and ground state.", "The crystal's relaxation moved far from the starting structure.", "The crystal's strongest bonds, judged by their lengths, formed layers before its relaxation, and now form a three-dimensional network."]}, "run_times": {"this_property": ["Our DFT code, r²SCAN+rVV10 single point with density of states (14 atoms, 48 k-points, 486-point k-mesh for the density of states): 61 s on 16 vCPUs (AMD EPYC)."]}}